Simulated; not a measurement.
{"property": "nucleation of a metal on a surface: a small cluster, flat against heaped", "metal": "Cu", "atoms": 5, "substrate": "Ru(0001), with a quarter layer of O in hcp hollows (2×2)", "series": ["Cu clusters on Ru(0001), with a quarter layer of O in hcp hollows (2×2), by the number of atoms", "Clusters of 5 atoms on Ru(0001), with a quarter layer of O in hcp hollows (2×2), by the metal", "Clusters of 5 Cu atoms, by the substrate"], "slab": "The slab was cut from the bulk crystal, with 4 atomic layers. The lowest 2 are held at the bulk's places. Its cell has 68 atoms.", "method": "Plane-wave PAW DFT, with a dipole correction, a 3×3 k-mesh and 0.15 eV of Gaussian smearing, from which the energies are extrapolated to none. r²SCAN+rVV10 (cutoff 570 eV) chose the structures. RPBE (510 eV) and PBEsol (510 eV) relaxed those again wherever they give a value, with no wider search. All are on r²SCAN+rVV10's lattice. In the DFT code each final energy had a search for lower electronic states with collinear spins, which doesn't try every magnetic order. There is no spin–orbit, zero-point or thermal term, and no vibrations were calculated. The free atom is in each method's lowest state, which needn't be the real atom's.", "search": "The learned potentials PET-MAD-S v1.6.0 and PET-OMat-S v1.0.0 (with D3) and a third one relaxed 470 random, grown and altered starts, and any that split or came within 4.3 Å of its periodic image was dropped. r²SCAN+rVV10 at 450 eV on a 2×2 k-mesh shifted off Γ began to relax 25 of their low structures, and went on with 4, of which 3 had the full settings. A potential also chose some of the relaxations' steps, but every structure here ends on DFT's own forces (at most 0.06 eV/Å, or 0.08 in the other relaxed methods).", "definitions": "A cluster is heaped if an atom sits on top of others, or stands over 1.2 Å above one and clearly further from the slab, so an upright one counts. Any other is called flat, and can be tilted, puckered or even three-dimensional. Either may be a saddle. One under which a bond of the slab has parted counts apart, as reacted. Reactions, alloying and defects weren't searched for. But for their difference, the energies are of the lower of flat and heaped, and a positive binding is a gain.", "known_errors": "This method missed our own marks against measurements. In r²SCAN+rVV10, dimers' binding on metals had a median error of 47% (0.09 eV; always guessing the measured median gives 34%), too strong in 6 of 14, with the right sign in 10 of 11 changes over 0.1 eV. Lone atoms' binding, nearly all on metals, had a median error of 26% (0.53 eV; always guessing the measured median gives 15%), too strong in 21 of 26, with the right sign in 48 of 62 changes over 0.1 eV. Whether the flat cluster of six is the lower gave the observed wetting in 50 of 59 pairs, and wrongly said 'wets' in 9 and 'does not wet' in 0, while guessing that metals alone are wetted gets 50. No nitride, silica or passivated face was among these. A search of twice the effort from another seed, on 25 random pairs of this sort, ended over 0.1 eV lower for 8 of 129 structures and as much higher for 1 (by at most 1.2 eV, or 11% of that one's binding against free atoms). It found 6 forms that the first hadn't, and missed 3. With a denser mesh (and a metal one layer thicker) or a wider sheet, the binding per atom of 12 clusters of four against free atoms moved by at most 0.09 eV (2%). Heaped less flat moved by at most 0.11 eV (10% of its mean size), but for one case whose new search missed the lowest heap, by 2.0 eV.", "doubts": ["Some of these results are doubtful; see the notes after them."], "energies_eV": {"heaped less flat, for the whole cluster (positive if flat is lower)": {"r²SCAN+rVV10": 0.61, "RPBE": 0.29, "PBEsol": 0.61}, "binding per atom, against lone adatoms": {"r²SCAN+rVV10": 0.41, "RPBE": 0.21, "PBEsol": 0.36}, "binding of the last atom, against a lone adatom": {"r²SCAN+rVV10": 0.44, "RPBE": 0.29, "PBEsol": 0.44}, "energy per atom over the bulk metal": {"r²SCAN+rVV10": 0.57, "RPBE": 0.51, "PBEsol": 0.56}, "binding per atom, against free atoms": {"r²SCAN+rVV10": 3.57, "RPBE": 2.52, "PBEsol": 3.51}, "binding against two clusters, of 3 and 2 atoms": {"r²SCAN+rVV10": 0.53, "RPBE": 0.47, "PBEsol": 0.63}}, "agreement_on_the_sign": {"heaped less flat, for the whole cluster (positive if flat is lower)": "all 3 methods agree", "binding per atom, against lone adatoms": "all 3 methods agree"}, "reacted_over_the_lowest_intact_in_r²SCAN+rVV10_eV": -0.22, "structures_in_r²SCAN+rVV10": {"surface_cell_ang": [[10.79, 0.0], [-5.39, 9.34]], "flat": {"shape": "planar", "raised_atoms": 0, "distances_between_neighbours_ang": [2.38, 2.38, 2.42, 2.5, 2.5, 2.55, 2.55], "each_atom's_nearest_in_the_slab_ang": ["O 2.00", "O 2.01", "O 2.00", "Ru 2.50, Ru 2.52, Ru 2.61", "Ru 2.50, Ru 2.52, Ru 2.62"], "heights_over_the_clean_slab's_highest_atom_but_H_ang": [0.97, 1.01, 0.97, 0.93, 0.93], "largest_move_of_a_slab_atom_but_H_ang": 0.14, "bader_charge_e": 0.91, "atoms'_Hirshfeld_moments_muB": [0.0, 0.0, 0.0, 0.0, 0.0], "moment_of_the_cell_muB": 0.0, "work_function_eV": 4.26, "binding_within_the_cluster_lifted_off_and_frozen_eV": 8.85, "binding_of_that_frozen_cluster_to_the_slab_eV": 8.99, "distance_to_its_periodic_image_ang": 5.7, "atoms_from_its_middle_ang": ["Cu 1.69 -0.42 0.01", "Cu -0.69 -0.40 0.05", "Cu 0.48 1.68 0.01", "Cu 0.53 -2.63 -0.03", "Cu -2.01 1.78 -0.03"], "nearest_slab_atoms_ang": ["O 0.61 3.48 -0.85", "O 3.32 -1.21 -0.85", "O -2.24 -1.29 -0.87", "Ru -2.18 0.37 -2.10", "Ru -0.77 -2.07 -2.10", "Ru -0.86 2.65 -2.10", "Ru 1.86 -2.07 -2.10", "Ru 0.54 0.31 -2.19", "Ru 0.55 -4.28 -2.07", "Ru -3.43 2.61 -2.07", "Ru 1.98 2.61 -2.08", "Ru 3.25 0.41 -2.08"]}, "heaped": {"shape": "three-dimensional", "raised_atoms": 1, "distances_between_neighbours_ang": [2.36, 2.36, 2.37, 2.38, 2.4, 2.41, 2.54, 2.54], "each_atom's_nearest_in_the_slab_ang": ["O 1.97", "O 2.00", "O 1.97", "Ru 2.56, Ru 2.56, Ru 2.59", "O 3.91"], "heights_over_the_clean_slab's_highest_atom_but_H_ang": [1.0, 0.92, 1.0, 0.96, 2.86], "largest_move_of_a_slab_atom_but_H_ang": 0.13, "bader_charge_e": 0.89, "atoms'_Hirshfeld_moments_muB": [0.0, 0.0, 0.0, 0.0, 0.0], "moment_of_the_cell_muB": 0.0, "work_function_eV": 4.28, "binding_within_the_cluster_lifted_off_and_frozen_eV": 8.78, "binding_of_that_frozen_cluster_to_the_slab_eV": 8.44, "distance_to_its_periodic_image_ang": 7.4, "atoms_from_its_middle_ang": ["Cu 0.43 -1.13 -0.35", "Cu -1.98 -1.14 -0.43", "Cu -0.77 0.93 -0.35", "Cu 1.77 1.02 -0.39", "Cu 0.55 0.32 1.51"], "nearest_slab_atoms_ang": ["O 1.88 -2.11 -1.25", "O -0.89 2.68 -1.25", "O -3.56 -2.05 -1.24", "Ru -0.84 -0.49 -2.60", "Ru 1.88 -0.42 -2.50", "Ru 0.57 1.84 -2.50", "Ru 3.13 1.81 -2.45", "Ru -2.12 -2.88 -2.48", "Ru -3.55 -0.40 -2.48", "Ru -2.28 1.80 -2.46", "Ru 0.43 -2.88 -2.46", "O 4.58 2.65 -1.35"]}, "reacted": {"shape": "planar", "distances_between_neighbours_ang": [2.4, 2.4, 2.41, 2.46, 2.47, 2.49, 2.53], "each_atom's_nearest_in_the_slab_ang": ["Ru 2.53, Ru 2.56, Ru 2.62", "Ru 2.58, Ru 2.61, Ru 2.65", "O 1.93", "Ru 2.48, Ru 2.60, Ru 2.63", "Ru 2.47, Ru 2.58, Ru 2.67"], "heights_over_the_clean_slab's_highest_atom_but_H_ang": [0.87, 0.93, 0.95, 0.89, 0.87], "slab_bonds_parted": {"O–Ru": 1}, "largest_move_of_a_slab_atom_but_H_ang": 1.68, "bader_charge_e": 0.63, "atoms'_Hirshfeld_moments_muB": [0.0, 0.0, 0.0, 0.0, 0.0], "moment_of_the_cell_muB": 0.0, "work_function_eV": 4.51, "distance_to_its_periodic_image_ang": 5.8, "atoms_from_its_middle_ang": ["Cu -1.72 -0.44 -0.03", "Cu 0.69 -0.40 0.02", "Cu -0.42 1.73 0.05", "Cu -0.52 -2.59 -0.01", "Cu 1.98 1.70 -0.03"], "nearest_slab_atoms_ang": ["O -1.93 2.74 -0.59", "Ru 0.84 1.04 -2.11", "Ru -0.55 -1.27 -2.11", "Ru -1.96 1.10 -2.06", "Ru 3.46 1.02 -2.03", "Ru 0.75 -3.67 -2.01", "Ru -3.26 -1.20 -2.01", "Ru -1.84 -3.67 -2.01", "Ru 2.16 -1.21 -2.02", "Ru 2.11 3.38 -2.10", "Ru -0.59 3.43 -2.04", "O 2.21 -2.87 -0.87", "O -3.32 -2.88 -0.89", "O 4.87 1.84 -0.86"]}}, "lone_adatom": {"binding_against_the_free_atom_eV": {"r²SCAN+rVV10": 3.16, "RPBE": 2.31, "PBEsol": 3.16}, "in_r²SCAN+rVV10": {"each_atom's_nearest_in_the_slab_ang": ["Ru 2.50, Ru 2.50, Ru 2.51"], "heights_over_the_clean_slab's_highest_atom_but_H_ang": [0.88], "largest_move_of_a_slab_atom_but_H_ang": 0.05, "bader_charge_e": 0.19, "atoms'_Hirshfeld_moments_muB": [0.0], "moment_of_the_cell_muB": 0.0, "work_function_eV": 4.73}}, "free_atom's_unpaired_electrons": {"r²SCAN+rVV10": 1.0, "RPBE": 1.0, "PBEsol": 1.0}, "bulk_metal_cohesive_energy_eV": {"r²SCAN+rVV10": 4.14, "RPBE": 3.04, "PBEsol": 4.08}, "clean_slab_in_r²SCAN+rVV10": {"work_function_eV": 5.3}, "other_runs": "Those of the lone adatom, the clean slab and the other references are in this pair's record of two atoms, and each smaller cluster's in its own.", "notes_on_the_results": {"doubts": ["With 4 and 5 Cu a reacted structure lies lower in r²SCAN+rVV10, so the intact ones that the energies use are only metastable.", "The clean slab is magnetic in r²SCAN+rVV10, which may be an artefact, and the energies there include whatever of that magnetism the metal quenches."]}, "run_times": ["relaxations with a learned potential, and not DFT, 5 runs (73 atoms): 1 to 26 s each on one shared H100.", "search for a cluster's structures on the learned potential PET-MAD-S v1.6.0 (73 atoms): 566 s on 8 vCPUs (AMD EPYC).", "search for a cluster's structures on the learned potential PET-OMat-S v1.0.0 (73 atoms): 248 s on 8 vCPUs (AMD EPYC).", "r²SCAN+rVV10 points of a first look at a cluster, in the DFT code, 12 runs (73 atoms): 105 to 191 s each on 8 vCPUs (AMD EPYC, Intel Xeon).", "r²SCAN+rVV10 points of a first look at a cluster (first steps chosen on PET-OMat-S v1.0.0, corrected to them), in the DFT code, 6 runs (73 atoms): 106 to 181 s each on 8 vCPUs (AMD EPYC, Intel Xeon).", "r²SCAN+rVV10 points of a first look at a cluster (first steps chosen on PET-MAD-S v1.6.0, corrected to them), in the DFT code, 7 runs (73 atoms): 91 to 190 s each on 8 vCPUs (AMD EPYC, Intel Xeon).", "r²SCAN+rVV10 points that relax a cluster, with the search for lower states (first steps chosen on PET-MAD-S v1.6.0, corrected to them), in the DFT code, 2 runs (73 atoms): 1,947 to 3,328 s each on 16 vCPUs (AMD EPYC, Intel Xeon).", "r²SCAN+rVV10 points that relax a cluster, with the search for lower states, in the DFT code (73 atoms): 3,570 s on 16 vCPUs (Intel Xeon).", "RPBE points that relax a cluster, with the search for lower states (first steps chosen on PET-MAD-S v1.6.0, corrected to them), in the DFT code, 2 runs (73 atoms): 305 to 328 s each on 16 vCPUs (AMD EPYC).", "PBEsol points that relax a cluster, with the search for lower states (first steps chosen on PET-MAD-S v1.6.0, corrected to them), in the DFT code, 2 runs (73 atoms): 397 to 553 s each on 16 vCPUs (AMD EPYC, Intel Xeon).", "r²SCAN+rVV10 single points of a cluster lifted off its slab, with the search for lower states, in the DFT code, 2 runs (5 atoms): 99 to 229 s each on 8 vCPUs (AMD EPYC, Intel Xeon)."]}